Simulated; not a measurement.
{"solid": "ScI3", "about": "A crystal that was tested as a rival to conductors in their atomic layer deposition. It may be unstable, or no solid at these temperatures. It was relaxed from a database's structure, with no shaking. At least one start is another compound's, with an element replaced. No other forms were searched, so this needn't be the lowest or the usual one.", "method": "Plane-wave PAW DFT, with no Hubbard U or spin–orbit coupling. rev-vdW-DF2 made the structures, and the other functionals are single points on those. Each energy had a search for lower electronic states, and is extrapolated to no smearing. optB88-vdW is close kin to rev-vdW-DF2, so their agreement shows little, and RPBE has no dispersion, which leaves layered and molecular crystals strained or unbound. Every functional's thermal terms come from rev-vdW-DF2's harmonic phonons (by phonopy), at a fixed volume, with no electronic, magnetic or configurational entropy. Melting, sublimation and other changes of phase are ignored.", "lab_check": "This sort of solid hasn't been checked against measurements here.", "formation_in_eV_an_atom": {"from": "solid Sc and I₂ as an ideal gas at 1 bar", "static_energy": {"rev-vdW-DF2": -1.584, "r²SCAN+rVV10": -1.742, "optB88-vdW": -1.663, "RPBE": -1.259}, "agreement_on_that": "The methods agree on the sign, and range over 0.48 eV an atom, or 31% of their mean.", "enthalpy_at_298_K": {"rev-vdW-DF2": -1.569, "r²SCAN+rVV10": -1.727, "optB88-vdW": -1.648, "RPBE": -1.245}, "free_energy_at_200_°C": {"rev-vdW-DF2": -1.284, "r²SCAN+rVV10": -1.441, "optB88-vdW": -1.362, "RPBE": -0.959}, "free_energy_at_300_°C": {"rev-vdW-DF2": -1.226, "r²SCAN+rVV10": -1.383, "optB88-vdW": -1.304, "RPBE": -0.901}, "free_energy_at_400_°C": {"rev-vdW-DF2": -1.169, "r²SCAN+rVV10": -1.326, "optB88-vdW": -1.247, "RPBE": -0.844}}, "in_rev-vdW-DF2": {"space_group": "R-3 (148)", "volume_in_Å³_an_atom": 38.13, "shortest_distances_in_Å": {"I–Sc": 2.885}, "structure": {"cell": {"a_Å": 7.988, "b_Å": 7.988, "c_Å": 7.988, "alpha": 53.43, "beta": 53.43, "gamma": 53.43}, "fractional_positions": "Sc 0.1664 0.1664 0.1664; Sc 0.8336 0.8336 0.8336; I 0.2363 0.5810 0.9276; I 0.0724 0.7637 0.4190; I 0.4190 0.0724 0.7637; I 0.7637 0.4190 0.0724; I 0.5810 0.9276 0.2363; I 0.9276 0.2363 0.5810"}, "phonons": {"atoms_in_the_supercell": 32, "highest_in_cm⁻¹_with_no_LO–TO_splitting": 250, "zero_point_energy_in_eV_an_atom": 0.019, "entropy_at_298_K_in_J/K_a_mole_of_formula_units": 190.2}}, "Kohn–Sham_gap_in_eV_on_the_k-mesh,_which_can_miss_the_band_edges_or_a_crossing": {"rev-vdW-DF2": 1.97, "r²SCAN+rVV10": 2.34, "optB88-vdW": 1.98, "RPBE": 2.07}, "doubts": ["Some of these results are doubtful; see the notes after them."], "notes_on_the_results": {"doubts": ["r²SCAN+rVV10's value counts from a magnetic state of Sc, which has no moment in rev-vdW-DF2."]}, "run_times": ["rev-vdW-DF2 relaxation of a crystal (8 atoms): 10 s on 16 vCPUs (AMD EPYC).", "rev-vdW-DF2 single point, with a search for lower electronic states (8 atoms): 10 s on 16 vCPUs (AMD EPYC).", "r²SCAN+rVV10 single point, with a search for lower electronic states (8 atoms): 19 s on 16 vCPUs (AMD EPYC).", "optB88-vdW single point, with a search for lower electronic states (8 atoms): 14 s on 16 vCPUs (AMD EPYC).", "RPBE single point, with a search for lower electronic states (8 atoms): 9 s on 16 vCPUs (AMD EPYC).", "rev-vdW-DF2 forces for phonopy's finite displacements, in the DFT code (32 atoms): 125 s on 16 vCPUs (AMD EPYC)."]}